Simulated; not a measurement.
{"reaction": "SiBr4 + N2H4 → SiBr3NHNH2 + HBr", "what": "Protolysis in the gas: the NH2NH of N2H4 takes the place of Br on Si, and that leaves with its H.", "about": "One reaction of two uncharged molecules in the gas. The first is a precursor for atomic layer or chemical vapour deposition, a fragment of one or the product of its earlier exchanges, and the other a co-reactant, etchant, by-product or radical that it may meet. Such reactions run where doses overlap, and are only analogues of those on a surface. The reaction was listed by rule, so the same pair may react faster in another way, and its molecules may never have been made. Each is taken as a monomer, though some, such as BH3 and many of Al's, dimerise. Formulas show which atoms are joined, and no multiple bonds.", "method": {"program": "PySCF 2.15.1, in Gaussian basis sets with density fitting. Elements beyond Kr have scalar-relativistic core potentials, and lighter ones no relativity.", "search": "The learned potential OrbMol-v2 searched each molecule's shapes, conformers and spins. It sought the path from random guesses with the bonds half made, and by drawing the free molecules together, and followed each saddle down on both sides. Isomers of one complex are taken to interconvert freely.", "structures": "The lowest few forms of each molecule and the lowest path's saddles were relaxed in ωB97X-D3(BJ), in def2-TZVP with def2-SVP on C and H. So were that path's intermediates, and the reactants' complex and the deepest one where the potential binds them by over 34 kJ/mol, in one whole spin. That functional also gave the harmonic vibrations (by finite differences), the dipoles, the Mayer bond orders and the Hirshfeld charges, whose free atoms are spherical, spin-restricted Hartree–Fock ones.", "energies": "Single points on those structures in def2-TZVPD, with no counterpoise correction. ωB97M-V is the main method, and each molecule has the spin that is lowest in it. Open shells are unrestricted, and so is a singlet saddle, pair's complex or molecule with a partly filled d shell, where ωB97X-D3(BJ) finds that lower. Those states were tested for stability only in that functional, from which the others start. The d⁰ molecules of Cr, Ru and Os were tested too, unless a doubt says otherwise, but are taken as open shells only where all four functionals prefer that by 8 kJ/mol or more, since exact exchange favours it. Other singlet molecules are restricted and untested. r²SCAN has no exact exchange, and usually puts barriers too low. Spin–orbit coupling is left out, but for the levels of free O, OH and halogen atoms, which are from separate first-order PBE0 runs in our DFT code.", "CCSD(T)": "On restricted Hartree–Fock orbitals with a frozen core, in def2-TZVPP, plus MP2's change on going to def2-QZVPP. It isn't extrapolated to a complete basis. Transition metals' outer s and p shells, and the d shells of Ga to Br and In to I, are correlated in these valence bases with no counterpoise correction, which overbinds their saddles and complexes (by up to 26 kJ/mol, or 39%, in a few tests in MP2).", "thermal_terms": "Ideal gases at 1 bar, of rigid rotors with unscaled harmonic vibrations, each in one conformer. The entropy of modes under about 100 cm⁻¹ is damped by Grimme's formula. All the methods share these terms.", "rates": "Transition-state theory from the free reactants over each saddle, with Eckart's tunnelling. That is in series with their meeting, as hard spheres 5 Å across, and with the products' parting, by detailed balance with such a meeting (or for a single product, with its falling apart at kT/h). They're forward rates, in the limit of high pressure, with any complex in a steady state. An error of 10 kJ/mol changes one eightfold at 300 °C. The shared entropies' error can be tenfold too, and isn't in the spread."}, "known_errors": ["Against measurements on small molecules, ωB97M-V missed three of our five marks. Its reaction enthalpies are off by 7 kJ/mol on average (8%) in 27 cases with no transition metal, which passed, and by 20 (24%) in 14 with one, which missed. Its 16 rates of abstraction are off threefold on average, which passed. Its 12 other rates are off twentyfold, and their changes between like cases by 106%, which missed. The worst are its only two of transition metals: Ti(NMe2)4 with NH3 is ten million times too slow, for no known reason, and Fe(CO)4 with H2, which changes spin, 20,000 times too fast. Its 20 activation energies are off by 7 kJ/mol (42%), which missed. In that order CCSD(T), which lacks that Ti case, is off by 6%, 16%, elevenfold, eightfold and 21%. Four more cases have no calculated rate. Nearly all the rates are of silanes and germanes, and none is of Mo, W, Ru, Rh or Ir, nor of an exchange between centres, a silylation, an addition to an oxo or a transfer of O.", "In 47 random cases with a rate, most of them small, a separate search from other random starts gave one over ten times higher in 1 (2%), by 300,000 times, and over ten times lower in 2.", "DFT refines only the potential's lowest saddle for a stage, unless that fails. "], "molecules": {"SiBr4": {"spin": "singlet", "reacting_bonds": ["Si–Br 2.18 Å, order 1.26"], "charges_e": ["Si +0.25"], "dipole_D": 0.01, "symmetry_number": 12}, "N2H4": {"spin": "singlet", "reacting_bonds": ["H–N 1.02 Å, order 0.99"], "dipole_D": 2.04, "symmetry_number": 2}, "SiBr3NHNH2": {"spin": "singlet", "reacting_bonds": ["Si–N 1.68 Å, order 1.32; summed over that group's 2 donor atoms, 1.41"], "charges_e": ["Si +0.32"], "dipole_D": 1.01, "symmetry_number": 1}, "HBr": {"spin": "singlet", "reacting_bonds": ["H–Br 1.42 Å, order 0.99"], "dipole_D": 0.95, "symmetry_number": 1}}, "reaction_enthalpy_at_298_K_kJ_mol": {"ωB97M-V": 1.7, "PW6B95-D3(BJ)": 6.5, "PBE0-D3(BJ)": 6.1, "r²SCAN-D4": 1.9, "CCSD(T)": 2.4, "range": "4.8 kJ/mol, of values near zero", "signs": "too near zero to tell"}, "of_which_zero_point_kJ_mol": -12.1, "reaction_entropy_at_298_K_J_mol_K": 5.8, "ωB97M-V_reaction_free_energy_at_1_bar_kJ_mol": {"100 °C": -0.3, "200 °C": -0.9, "300 °C": -1.7, "400 °C": -2.6}, "paths": [{"whole_spin": "singlet", "tries": 240, "path": "The lowest found. A lower one may exist.", "stages": [{"saddle_between": "the reactants' complex and the products' complex, by descents in DFT", "imaginary_mode_cm-1": "114i", "enthalpy_over_the_free_reactants_at_298_K_kJ_mol": {"ωB97M-V": 33.1, "PW6B95-D3(BJ)": 35.8, "PBE0-D3(BJ)": 27.7, "r²SCAN-D4": 26.3, "CCSD(T)": 37.2, "range": "10.9 kJ/mol, 34% of their mean size", "signs": "agree"}, "of_which_zero_point_kJ_mol": 5.7, "entropy_at_298_K_J_mol_K": -161.2, "parting": ["Si–Br 3.19 Å, order 0.23", "H–N 1.08 Å, order 0.75"], "forming": ["Si–N 1.84 Å, order 0.93; summed over that group's 2 donor atoms, 1.01", "H–Br 2.01 Å, order 0.30"], "charge_on_the_first_reactants_atoms_e": -0.3, "structure_Å": "Br 0.00 0.00 0.00; Si -1.31 1.63 -0.52; Br -0.38 2.71 -2.21; Br -3.33 1.21 -1.16; Br -2.61 1.04 2.33; N -1.18 2.98 0.73; H -0.27 3.45 0.70; H -1.34 2.44 1.65; N -2.21 3.97 0.70; H -3.00 3.52 1.17; H -2.47 4.14 -0.27"}], "lowest_complexes_found": [{"what": "the reactants' complex", "enthalpy_over_the_free_reactants_at_298_K_kJ_mol": {"ωB97M-V": -28.4, "PW6B95-D3(BJ)": -28.5, "PBE0-D3(BJ)": -34.3, "r²SCAN-D4": -32.6, "range": "5.9 kJ/mol, 19% of their mean size", "signs": "agree"}, "entropy_at_298_K_J_mol_K": -161.6, "parting": ["Si–Br 2.25 Å, order 1.10", "H–N 1.02 Å, order 0.97"], "forming": ["Si–N 2.04 Å, order 0.68; summed over that group's 2 donor atoms, 0.72", "H–Br 2.64 Å, order 0.04"], "charge_on_the_first_reactants_atoms_e": -0.26}]}], "rates": {"°C": [100, 200, 300, 400], "log10_rate_constant_cm3_per_molecule_and_s": {"ωB97M-V": [-19.5, -18.4, -17.7, -17.2], "PW6B95-D3(BJ)": [-19.9, -18.7, -17.9, -17.4], "PBE0-D3(BJ)": [-18.8, -17.8, -17.2, -16.7], "r²SCAN-D4": [-18.6, -17.7, -17.1, -16.6], "CCSD(T)": [-20.1, -18.9, -18.1, -17.5], "range": [1.5, 1.2, 1.0, 0.9]}, "ωB97M-V_log10_chance_per_collision": [-10.1, -9.1, -8.4, -7.9], "ωB97M-V_limited_at_300_°C_by": "a saddle", "ωB97M-V_tunnelling_factor_at_the_highest_saddle": [1.0, 1.0, 1.0, 1.0]}, "run_times": ["search over shapes, conformers and spins, with the learned potential OrbMol-v2, 4 runs (2 to 9 atoms): 14 to 20 s each on 4 vCPUs (AMD EPYC).", "ωB97X-D3(BJ) relaxations and vibrations, and single points in four functionals, in PySCF, 2 runs (5 to 9 atoms): 312 to 813 s each on 8 vCPUs (AMD EPYC, Intel Xeon).", "ωB97X-D3(BJ) relaxations and vibrations, and single points in four functionals, in PySCF, 2 runs (2 to 6 atoms): 10 to 35 s each on 4 vCPUs (AMD EPYC).", "search for a reaction's path, with the learned potential OrbMol-v2, 2 runs (11 atoms): 190 to 394 s each on 16 vCPUs (AMD EPYC).", "ωB97X-D3(BJ) saddle search and vibrations, and single points in four functionals, in PySCF (11 atoms): 2,651 s on 16 vCPUs (AMD EPYC).", "ωB97X-D3(BJ) relaxation of a complex, its vibrations, and single points in four functionals, in PySCF (11 atoms): 1,250 s on 16 vCPUs (Intel Xeon).", "CCSD(T) in a triple-zeta basis, and MP2 in that and a quadruple-zeta one, in PySCF (11 atoms): 4,304 s on 32 vCPUs (AMD EPYC).", "CCSD(T) in a triple-zeta basis, and MP2 in that and a quadruple-zeta one, in PySCF, 2 runs (5 to 9 atoms): 351 to 901 s each on 16 vCPUs (AMD EPYC).", "CCSD(T) in a triple-zeta basis, and MP2 in that and a quadruple-zeta one, in PySCF, 2 runs (2 to 6 atoms): 6 to 22 s each on 4 vCPUs (AMD EPYC)."]}